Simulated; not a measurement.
{"material": "Fm-3m NaCl(110) on Cmc2₁ HfGeTe₄(010)", "family": "junctions of semiconductors and insulators", "design": {"substrate": "HfGeTe4", "film": "NaCl", "fit": 1}, "method": "One abrupt interface between two stoichiometric slabs in vacuum, at 0 K, with the film strained to the substrate. Indices are on the axes of each space group's standard setting. Each crystal was relaxed beforehand in r²SCAN+rVV10 in VASP. The learned potential PET-MAD ranked its faces and endings, and with D3 chose the arrangement, and but for magnetic metals and some other magnets set the film's thinning and inner displacements and each slab's far face, which DFT holds as they are. r²SCAN+rVV10 in our DFT code (PAW, 480 eV, dipole correction) relaxed up to 6 Å on each side of the interface, and the same atoms of each slab alone, for up to three pairs of endings. The values are those of the pair with the highest work of separation less the cost of its two cuts, which is the potential's less what the bare slabs gain in DFT. Band edges are those of the unstrained bulk crystals in HSE06, plus any spin–orbit shift from r²SCAN in VASP, lined up by the atoms' potentials in each slab's middle, and followed to the interface along any field there.", "check_against_measurements": {"summary": "The valence offsets were compared with published measurements on 103 pairs, whatever face was measured, and the conduction offsets on 40, many of them derived from measured gaps. They were 0.91 and 0.93 eV off (root mean square). Half of the valence offsets were within 0.38 eV, but 19 missed by over 1 eV, and the worst by 3.9 eV. Sorted afterwards, those with a face that is said to be made neutral by a partly filled plane, or with a warning of a field, did no better than predicting no change, and those with a gap of over 6 eV were about 1.2 eV off. The work and the dipole are unchecked. About a fifth of the library was added after this comparison: most of its magnets, ordered alloys and semimetals, every crystal of over 24 atoms, and those with Pr, Nd or a noble gas.", "properties": {"valence offset": {"bar": "missed, with a mean error in a change of 0.92 eV, against a bar of 0.35 and 1.76 for predicting no change", "least_change_taken_as_resolved": "0.95 eV"}, "conduction offset": {"bar": "missed, with a mean error in a change of 0.70 eV, against a bar of 0.35 and 1.42 for predicting no change", "least_change_taken_as_resolved": "0.95 eV"}}}, "known_limit": "Our DFT code often warns that a k-mesh, which is shifted off Γ, lacks the crystal's symmetry. For 107 bulk crystals with that warning, the HSE06 gaps were within 0.1 eV of VASP's. Its effect on the slabs is untested.", "warnings": ["Spin–orbit coupling may close or invert HfGeTe₄'s gap, which these edges don't allow for, so they may be out by a few tenths of an eV.", "Nothing tests how far the two crystals would react in time, or whether this interface could be grown. Other faces, endings or oxygen contents can give very different values."], "substrate": {"formula": "HfGeTe4", "space_group": "Cmc2_1", "lattice_lengths_A": [3.98, 16.195, 11.036], "face": "(010)", "cells_in_the_ending": 1, "outer_planes_before_relaxing": "Te, Te at 1.3 Å, Te at 1.6 Å, Hf at 2.2 Å", "on_the_relaxed_bare_face": "each element's outermost atom lies at a depth of 0.0 Å for Te, 2.1 Å for Hf and 3.3 Å for Ge", "hse06_gap_eV": 0.65, "r2scan_rvv10_gap_without_spin_orbit_coupling_eV": 0.48, "spin_orbit_coupling_included": true, "bare_ionisation_energy_eV": 4.66, "bare_electron_affinity_eV": 4.01}, "film": {"formula": "NaCl", "space_group": "Fm-3m", "lattice_lengths_A": [5.551, 5.551, 5.551], "face": "(110)", "cells_in_the_ending": 1, "outer_planes_before_relaxing": "NaCl, NaCl at 2.0 Å", "on_the_relaxed_bare_face": "each element's outermost atom lies at a depth of 0.0 Å for Cl and 0.2 Å for Na", "note": "The lattice lengths are the unstrained crystal's, and the bare levels the strained film's.", "hse06_gap_eV": 6.69, "r2scan_rvv10_gap_without_spin_orbit_coupling_eV": 6.02, "spin_orbit_coupling_included": false, "bare_ionisation_energy_eV": 7.76, "bare_electron_affinity_eV": 1.08}, "fit": "2 cells of NaCl(110) on 1 of HfGeTe₄(010), with [1-10] along [100], in 43.9 Å² and 76 atoms; the film is strained by +1.4% and −0.6% in the plane and −0.4% along its normal", "values": {"valence_offset_eV": -3.02, "conduction_offset_eV": 3.02, "work_of_separation_J_per_m2": 0.23, "shortest_distance_across_A": 3.25, "interface_dipole_eV": 0.09, "alignment": "straddling (type I), with the lower conduction edge in HfGeTe₄ and the higher valence edge in HfGeTe₄"}, "standard_errors": {}, "definitions": {"valence_offset_eV": "The film's valence edge less the substrate's.", "conduction_offset_eV": "The film's conduction edge less the substrate's.", "work_of_separation_J_per_m2": "The energy to part the interface into two relaxed slabs, with the film still strained.", "shortest_distance_across_A": "The shortest distance between an atom of the substrate and one of the film.", "interface_dipole_eV": "How far joining raises the film's levels against the substrate's, from where a common vacuum level puts them."}, "search": ["the learned potential PET-MAD, with D3's dispersion, relaxed 32 placings, and has a work of separation of 0.27 J/m² for this one", "HfGeTe₄ ends, before relaxing and in one cell of its face, in Te, Te at 1.3 Å, Te at 1.6 Å, Hf at 2.2 Å", "NaCl ends, before relaxing and in one cell of its face, in NaCl, NaCl at 2.0 Å"], "other_endings": [], "bonding": "shortest distance across 3.25 Å (Na–Te, the film's atom first); contacts within 1.17 times their covalent radii and 0.7 Å of both atoms' shortest: Na–Te 4.6 per nm² at 3.25–3.26 Å", "structure": {"cell_A": [[3.98, 0.0, 0.0], [0.0, 11.036, 0.0], [0.0, 0.0, 57.6]], "symbols": "Te Te Te Hf Te Ge Ge Te Hf Te Te Te Te Te Te Hf Te Ge Ge Te Hf Te Te Te Te Te Te Hf Te Ge Ge Te Hf Te Te Te Na Cl Na Cl Na Cl Na Cl Na Cl Na Cl Na Cl Na Cl Na Cl Na Cl Na Cl Na Cl Na Cl Na Cl Na Cl Na Cl Na Cl Na Cl Na Cl Na Cl", "substrate_atoms": 36, "positions_from_the_learned_potential_A": [[0.0, 10.69, 7.12], [0.0, 2.1, 8.37], [1.98, 8.02, 8.71], [1.99, 0.03, 9.25], [1.99, 4.68, 10.38], [3.98, 7.64, 10.48], [1.99, 2.11, 11.15], [3.98, 10.21, 11.26], [0.0, 5.53, 12.38], [0.0, 2.52, 12.9], [1.99, 7.59, 13.21], [1.99, 5.19, 14.54], [1.99, 10.71, 15.16], [1.99, 2.07, 16.49], [3.98, 8.04, 16.8], [3.98, 0.01, 17.33], [0.0, 4.68, 18.48], [1.99, 7.61, 18.55], [3.98, 2.09, 19.25], [1.99, 10.2, 19.33], [1.99, 5.53, 20.48], [1.99, 2.52, 21.0], [0.0, 7.59, 21.31], [3.98, 5.19, 22.64], [3.98, 10.71, 23.26], [3.98, 2.07, 24.59], [1.99, 8.04, 24.9], [1.99, 0.0, 25.41], [1.99, 4.67, 26.54], [0.0, 7.63, 26.64], [1.98, 2.09, 27.33], [3.98, 10.2, 27.42], [3.98, 5.55, 28.53], [3.97, 2.5, 29.09], [1.99, 7.61, 29.36], [1.99, 5.2, 30.67], [1.97, 8.83, 50.27], [1.97, 0.55, 50.48], [3.97, 0.55, 48.57], [3.96, 8.83, 48.48], [1.97, 8.83, 46.51], [1.97, 0.55, 46.56], [3.96, 0.55, 44.59], [3.96, 8.83, 44.59], [1.97, 8.83, 42.64], [1.97, 0.55, 42.64], [3.96, 0.55, 40.68], [3.96, 8.83, 40.68], [1.97, 8.83, 38.73], [1.97, 0.55, 38.73], [3.96, 0.54, 36.8], [3.96, 8.82, 36.75], [1.97, 8.83, 34.72], [1.97, 0.55, 34.81], [3.96, 0.52, 32.98], [3.96, 8.84, 32.82], [1.97, 3.31, 50.27], [1.97, 6.07, 50.48], [3.97, 6.07, 48.57], [3.96, 3.31, 48.48], [1.97, 3.31, 46.51], [1.97, 6.07, 46.56], [3.96, 6.07, 44.59], [3.96, 3.31, 44.59], [1.97, 3.31, 42.64], [1.97, 6.07, 42.64], [3.96, 6.07, 40.68], [3.96, 3.31, 40.68], [1.97, 3.31, 38.73], [1.97, 6.07, 38.73], [3.96, 6.07, 36.83], [3.96, 3.3, 36.77], [1.97, 3.3, 34.8], [1.97, 6.06, 34.87], [3.97, 6.15, 33.08], [3.96, 3.25, 32.89]], "relaxed_positions_A": [[0.0, 10.69, 7.12], [0.0, 2.1, 8.37], [1.98, 8.02, 8.71], [1.99, 0.03, 9.25], [1.99, 4.68, 10.38], [3.98, 7.64, 10.48], [1.99, 2.11, 11.15], [3.98, 10.21, 11.26], [0.0, 5.53, 12.38], [0.0, 2.52, 12.9], [1.99, 7.59, 13.21], [1.99, 5.19, 14.54], [1.99, 10.71, 15.16], [1.99, 2.07, 16.49], [3.98, 8.04, 16.8], [3.98, 0.01, 17.33], [0.0, 4.68, 18.48], [1.99, 7.61, 18.55], [3.98, 2.09, 19.25], [1.99, 10.2, 19.33], [1.99, 5.53, 20.48], [1.99, 2.52, 21.0], [0.0, 7.59, 21.31], [3.98, 5.19, 22.64], [3.98, 10.71, 23.26], [3.98, 2.07, 24.59], [1.99, 8.04, 24.9], [1.99, 0.01, 25.42], [1.99, 4.67, 26.56], [-0.0, 7.62, 26.64], [1.99, 2.09, 27.36], [3.98, 10.2, 27.42], [3.98, 5.56, 28.54], [3.98, 2.51, 29.12], [1.99, 7.62, 29.38], [1.98, 5.21, 30.69], [1.97, 8.83, 50.31], [1.98, 0.55, 50.51], [3.97, 0.55, 48.61], [3.96, 8.82, 48.51], [1.97, 8.82, 46.55], [1.97, 0.55, 46.6], [3.96, 0.55, 44.63], [3.96, 8.82, 44.63], [1.97, 8.82, 42.67], [1.97, 0.55, 42.67], [3.96, 0.55, 40.72], [3.96, 8.82, 40.72], [1.97, 8.82, 38.76], [1.97, 0.55, 38.76], [3.96, 0.54, 36.81], [3.96, 8.82, 36.78], [1.97, 8.83, 34.74], [1.97, 0.54, 34.83], [3.96, 0.52, 32.97], [3.96, 8.83, 32.84], [1.97, 3.31, 50.31], [1.98, 6.06, 50.51], [3.97, 6.07, 48.61], [3.96, 3.31, 48.51], [1.97, 3.3, 46.55], [1.97, 6.06, 46.6], [3.96, 6.06, 44.63], [3.96, 3.3, 44.63], [1.97, 3.3, 42.67], [1.97, 6.06, 42.67], [3.96, 6.06, 40.72], [3.96, 3.3, 40.72], [1.97, 3.3, 38.76], [1.97, 6.06, 38.76], [3.96, 6.07, 36.84], [3.96, 3.3, 36.81], [1.97, 3.29, 34.81], [1.97, 6.06, 34.9], [3.97, 6.12, 33.1], [3.96, 3.25, 32.93]], "largest_force_eV_per_A": 0.029}, "run_times": ["structure search with the learned potential PET-MAD and D3 (76 atoms): 86 s on 16 vCPUs (Intel Xeon).", "r²SCAN+rVV10 potentials and edges of a bulk crystal in our DFT code, 2 runs (2 to 12 atoms): 4 to 13 s each on 16 vCPUs (AMD EPYC, Intel Xeon).", "HSE06 band edges of a bulk crystal in our DFT code, 2 runs (2 to 12 atoms): 5 to 47 s each on 16 vCPUs (Intel Xeon).", "r²SCAN+rVV10 relaxation of a slab in our DFT code, 3 runs (36 to 76 atoms): 32 to 120 s each on 16 vCPUs (AMD EPYC).", "r²SCAN+rVV10 single point of a slab in our DFT code, 3 runs (36 to 76 atoms): 20 to 73 s each on 16 vCPUs (AMD EPYC, Intel Xeon)."]}